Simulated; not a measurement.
{"subject": "Diffusion of the Co vacancy along the coincidence interface of B20 CoSi(001) with TiN(001)", "series": ["Vacancies, alone or with a guest, diffusing along the coincidence interface of B20 CoSi(001) with TiN(001), in which the moving element changes", "Diffusion of the Co vacancy along interfaces of CoSi (B20), in which the liner or cap changes"], "method": "Plane-wave PAW r²SCAN, at a cutoff of 510 eV, with no spin–orbit coupling, zero-point energy, tunnelling or entropy. The periodic cell has 168 sites and one defect, 8.8 Å from its images. Its size is fixed, as are the atoms at its second interface, 13.8 Å away through the CoSi and 9.1 Å on the other side. The perfect crystal's cell has 128 sites, and meshes that are about as dense. A learned potential proposed the defect's forms and the hops between them, some of several atoms at once, from 4.5 Å into the CoSi, where heights are negative, to 1.0 Å beyond the interface. An optimiser of ours then relaxed on r²SCAN's forces the forms that might be lowest, and the forms and saddles of the lowest routes, aiming at 0.03 eV/Å, on 5 k-points and with a Gaussian smearing of 0.25 eV. Those runs had no spin. For some lesser hop it found only a path that stays under the route's top, and no saddle. Hops in which atoms pass from site to site in a ring round the cell, or that take an antisite about half its width from the rest of the defect, were left out. Each relaxed hop was traced from end to end, in steps that move no atom by more than about 1 Å, so a short one may have no points but its ends and its top. No frequencies were calculated. Each energy is a single point on 33 k-points, with a search for lower electronic states, extrapolated from a smearing of 0.15 eV. There the program solves a few k-points and interpolates to the rest, and the search's trials take a coarser mesh. The other methods are such single points on r²SCAN's deciding structures, on 33 k-points, scaled to their own volume of CoSi: PBEsol (480 eV, lengths × 1.0007) and RPBE (480 eV, lengths × 1.0174). Lengths, charges and moments are r²SCAN's. A route is a chain of hops that carries the defect on without end, at least partly along the named direction, and its migration barrier is its highest point over that defect's lowest form. Either element could hop into the vacancy, making antisites near it (up to three in the search's starts), so the defect is any such group that lacks one Co atom, and it travels whole. Routes that need a second vacancy are left out. The clean interface has the crystal's composition, and a strongly bound defect may mean that a real one doesn't. Each migration barrier counts from the lowest state in its own cell, so where the interface binds the mover it can have a higher one than the crystal and still carry more.", "known_errors": "In random cases without a gap, a second search, twice as hard and on another potential, changed the easiest direction's value by 0.03 eV on average (2% of the mean value), and by over 0.1 eV in 4 of 32, and the other direction's by 0.02 eV on average (1% of the mean value), and by over 0.1 eV in 3 of 32. In tests, mostly of metals' grain boundaries, a new search in a cell of about twice the area changed the easiest direction's value by 0.15 eV on average (8% of the mean value), and by over 0.1 eV in 7 of 12, and the other direction's by 0.13 eV on average (6% of the mean value), and by over 0.1 eV in 3 of 11. One ordered boundary or interface at 0 K isn't a real one, which is more disordered and has many routes. ", "lab_check": "This sort missed its lab check, of activation energies along wires' interfaces. Differences between liners or caps were off by 0.39 eV, or 128% of their measured size. Real liners and caps are often amorphous, and ours are crystals.", "clean_interface": {"method": "r²SCAN", "surface_cells_of_wire_and_partner": [4, 9], "angle_between_their_shortest_lattice_vectors_deg": 0.0, "wire_strain_percent": 0, "partner_principal_strains_percent": [-2.4, -2.4], "wire_thickness_A": 13.8, "partner_thickness_A": 9.1, "wire_atoms_in_a_full_layer": 16, "wire_atoms_added_at_the_interface": 0, "wires_outer_layers": [{"atoms": 16, "spacing_from_the_partners_first_layer_A": 2.68}], "pairs_across_the_interface": {"Co-N": {"shortest_A": 2.12, "within_2.36_A": {"pairs_per_nm2": 2.6, "mean_A": 2.17}}, "Co-Ti": {"shortest_A": 2.52, "within_3.43_A": {"pairs_per_nm2": 20.8, "mean_A": 2.92}}, "Si-N": {"shortest_A": 2.31}, "Si-Ti": {"shortest_A": 2.54, "within_3.25_A": {"pairs_per_nm2": 14.3, "mean_A": 2.78}}}, "work_of_separation_J_m2": 1.19, "work_of_parting_one_layer_within_the_wire_J_m2": 2.92, "doubts": ["Some of these results are doubtful; see the notes after them."], "found_by": "learned potentials' searches over translations and the number of the wire's formula units, with the lowest forms relaxed in r²SCAN. The orientation and termination were chosen, and the interface was kept sharp.", "notes_on_the_results": {"doubts": ["It has an electronic state 0.11 eV a cell below the one in which it was relaxed."]}}, "doubts": ["Some of these results are doubtful; see the notes after them."], "in_the_perfect_crystal": [{"defect": "the Co vacancy", "searched": {"PET-OMAT": {"starts": 277, "forms": 119, "paths": 27}, "r²SCAN": {"forms": 8, "paths": 1}}, "forms": [{"form": "A", "emptiest_Co_site_before_it_was_emptied": {"neighbours_A": {"Si": [2.29, 2.31, 2.31, 2.31, 2.4, 2.4, 2.4], "Co": [2.7, 2.7, 2.7, 2.7, 2.7, 2.7]}, "next_atom_beyond_those_A": 3.59, "Voronoi_volume_A3": 10.5}, "nearest_atom_to_that_site_now_A": 2.19, "over_the_lowest_form_eV": {"r²SCAN": 0.0}}, {"form": "B", "antisites": ["Co on Si, 2.4 Å from the empty site", "Si on Co, 2.7 Å from the empty site"], "element_of_the_empty_site": "Co", "emptiest_Co_site_before_it_was_emptied": {"neighbours_A": {"Si": [2.29, 2.31, 2.31, 2.31, 2.4, 2.4, 2.4], "Co": [2.7, 2.7, 2.7, 2.7, 2.7, 2.7]}, "next_atom_beyond_those_A": 3.59, "Voronoi_volume_A3": 10.5}, "nearest_atom_to_that_site_now_A": 2.13, "over_the_lowest_form_eV": {"r²SCAN": 3.42}}, {"form": "C", "antisites": ["Co on Si, 2.4 Å from the empty site", "Si on Co, 2.7 Å from the empty site"], "element_of_the_empty_site": "Co", "emptiest_Co_site_before_it_was_emptied": {"neighbours_A": {"Si": [2.29, 2.31, 2.31, 2.31, 2.4, 2.4, 2.4], "Co": [2.7, 2.7, 2.7, 2.7, 2.7, 2.7]}, "next_atom_beyond_those_A": 3.59, "Voronoi_volume_A3": 10.5}, "nearest_atom_to_that_site_now_A": 2.03, "over_the_lowest_form_eV": {"r²SCAN": 3.43}}, {"form": "D", "antisites": ["Si on Co, 4.5 Å from the empty site"], "element_of_the_empty_site": "Si", "emptiest_Si_site_before_it_was_emptied": {"neighbours_A": {"Co": [2.29, 2.31, 2.31, 2.31, 2.4, 2.4, 2.4], "Si": [2.71, 2.71, 2.71, 2.71, 2.71, 2.71]}, "next_atom_beyond_those_A": 3.59, "Voronoi_volume_A3": 10.6}, "nearest_atom_to_that_site_now_A": 2.33, "over_the_lowest_form_eV": {"r²SCAN": 3.54}}, {"form": "E", "antisites": ["Si on Co, 4.2 Å from the empty site"], "element_of_the_empty_site": "Si", "emptiest_Si_site_before_it_was_emptied": {"neighbours_A": {"Co": [2.29, 2.31, 2.31, 2.31, 2.4, 2.4, 2.4], "Si": [2.71, 2.71, 2.71, 2.71, 2.71, 2.71]}, "next_atom_beyond_those_A": 3.59, "Voronoi_volume_A3": 10.6}, "nearest_atom_to_that_site_now_A": 2.35, "over_the_lowest_form_eV": {"r²SCAN": 3.59}}, {"form": "F", "antisites": ["Co on Si, 2.4 Å from the empty site", "Si on Co, 3.9 Å from the empty site"], "element_of_the_empty_site": "Co", "emptiest_Co_site_before_it_was_emptied": {"neighbours_A": {"Si": [2.29, 2.31, 2.31, 2.31, 2.4, 2.4, 2.4], "Co": [2.7, 2.7, 2.7, 2.7, 2.7, 2.7]}, "next_atom_beyond_those_A": 3.59, "Voronoi_volume_A3": 10.5}, "nearest_atom_to_that_site_now_A": 2.14, "over_the_lowest_form_eV": {"r²SCAN": 3.67}}], "main_hops": [{"hop": 1, "between_forms": ["A", "A"], "atoms_that_move_A": [["Co", 2.61]], "Co_at_the_top": {"neighbours_A": {"Si": [2.07, 2.24, 2.27, 2.29, 2.38], "Co": [2.38]}, "next_atom_beyond_those_A": 2.94, "Voronoi_volume_A3": 12.6, "Bader_charge_e": -0.63, "moment_muB": 0.81}, "top_over_its_two_ends_eV": {"r²SCAN": [3.4, 3.4]}, "top_over_the_lowest_form_eV": {"r²SCAN": 3.4}}], "lowest_route_in_any_direction": {"hops_in_a_repeat": 2, "repeat_A": 4.38, "highest_hop": 1, "migration_barrier_eV": {"r²SCAN": 3.4, "PBEsol": 3.3, "RPBE": 3.02}}}], "at_the_interface": [{"defect": "the Co vacancy", "searched": {"PET-OMAT": {"starts": 798, "forms": 294, "paths": 702}, "r²SCAN": {"forms": 30, "paths": 15, "further_tops_looked_at": 13}}, "forms": [{"form": "A", "emptiest_Co_site_before_it_was_emptied": {"height_A": -4.21, "neighbours_A": {"Si": [2.3, 2.3, 2.3, 2.34, 2.4, 2.41, 2.5], "Co": [2.65, 2.68, 2.69, 2.69, 2.69, 2.7]}, "next_atom_beyond_those_A": 3.4, "Voronoi_volume_A3": 10.6}, "nearest_atom_to_that_site_now_A": 2.19, "over_the_lowest_form_eV": {"r²SCAN": 0.0}}, {"form": "B", "emptiest_Co_site_before_it_was_emptied": {"height_A": -4.19, "neighbours_A": {"Si": [2.28, 2.3, 2.31, 2.34, 2.39, 2.41, 2.6], "Co": [2.65, 2.68, 2.7, 2.7, 2.71, 2.72]}, "next_atom_beyond_those_A": 3.33, "Voronoi_volume_A3": 10.7}, "nearest_atom_to_that_site_now_A": 2.18, "over_the_lowest_form_eV": {"r²SCAN": 0.02}}, {"form": "C", "emptiest_Co_site_before_it_was_emptied": {"height_A": -3.32, "neighbours_A": {"Si": [2.21, 2.29, 2.3, 2.39, 2.39, 2.4, 2.47], "Co": [2.63, 2.65, 2.7, 2.71, 2.73, 2.75]}, "next_atom_beyond_those_A": 3.53, "Voronoi_volume_A3": 10.4}, "nearest_atom_to_that_site_now_A": 2.01, "over_the_lowest_form_eV": {"r²SCAN": 0.04}}, {"form": "D", "emptiest_Co_site_before_it_was_emptied": {"height_A": -1.91, "neighbours_A": {"Si": [2.29, 2.31, 2.32, 2.37, 2.38, 2.39]}, "next_atom_beyond_those_A": 2.71, "Voronoi_volume_A3": 11.8}, "nearest_atom_to_that_site_now_A": 2.26, "over_the_lowest_form_eV": {"r²SCAN": 0.05}}, {"form": "E", "emptiest_Co_site_before_it_was_emptied": {"height_A": -2.01, "neighbours_A": {"Si": [2.28, 2.29, 2.31, 2.32, 2.38, 2.43], "Co": [2.66, 2.67, 2.68, 2.71, 2.72]}, "next_atom_beyond_those_A": 3.37, "Voronoi_volume_A3": 11.8}, "nearest_atom_to_that_site_now_A": 2.17, "over_the_lowest_form_eV": {"r²SCAN": 0.06}}, {"form": "F", "emptiest_Co_site_before_it_was_emptied": {"height_A": -4.18, "neighbours_A": {"Si": [2.28, 2.32, 2.32, 2.32, 2.4, 2.41, 2.56], "Co": [2.63, 2.66, 2.68, 2.7, 2.71, 2.73]}, "next_atom_beyond_those_A": 3.58, "Voronoi_volume_A3": 10.7}, "nearest_atom_to_that_site_now_A": 2.17, "over_the_lowest_form_eV": {"r²SCAN": 0.08}}, {"form": "G", "emptiest_Co_site_before_it_was_emptied": {"height_A": -1.2, "neighbours_A": {"Si": [2.28, 2.3, 2.32, 2.34, 2.38], "Ti": [2.52], "Co": [2.64, 2.68, 2.71], "N": [2.78]}, "next_atom_beyond_those_A": 3.03, "Voronoi_volume_A3": 11.8}, "nearest_atom_to_that_site_now_A": 2.22, "over_the_lowest_form_eV": {"r²SCAN": 0.13}}, {"form": "H", "emptiest_Co_site_before_it_was_emptied": {"height_A": -1.2, "neighbours_A": {"Si": [2.28, 2.3, 2.32, 2.34, 2.38], "Ti": [2.52], "Co": [2.64, 2.68, 2.71], "N": [2.78]}, "next_atom_beyond_those_A": 3.03, "Voronoi_volume_A3": 11.8}, "nearest_atom_to_that_site_now_A": 2.24, "over_the_lowest_form_eV": {"r²SCAN": 0.15}}, {"form": "I", "emptiest_Co_site_before_it_was_emptied": {"height_A": -3.24, "neighbours_A": {"Si": [2.28, 2.32, 2.32, 2.36, 2.38, 2.4, 2.43], "Co": [2.68, 2.7, 2.7, 2.71, 2.76, 2.83]}, "next_atom_beyond_those_A": 3.58, "Voronoi_volume_A3": 10.7}, "nearest_atom_to_that_site_now_A": 2.19, "over_the_lowest_form_eV": {"r²SCAN": 0.15}}, {"form": "J", "emptiest_Co_site_before_it_was_emptied": {"height_A": -1.19, "neighbours_A": {"Si": [2.27, 2.3, 2.31, 2.35, 2.37], "Ti": [2.53], "Co": [2.61, 2.67, 2.7], "N": [2.77]}, "next_atom_beyond_those_A": 3.0, "Voronoi_volume_A3": 11.7}, "nearest_atom_to_that_site_now_A": 2.23, "over_the_lowest_form_eV": {"r²SCAN": 0.17}}, {"form": "K", "emptiest_Co_site_before_it_was_emptied": {"height_A": -2.06, "neighbours_A": {"Si": [2.25, 2.27, 2.29, 2.32, 2.36, 2.46], "Co": [2.65, 2.68, 2.69, 2.7, 2.75]}, "next_atom_beyond_those_A": 2.96, "Voronoi_volume_A3": 11.4}, "nearest_atom_to_that_site_now_A": 2.12, "over_the_lowest_form_eV": {"r²SCAN": 0.31}}, {"form": "L", "emptiest_Co_site_before_it_was_emptied": {"height_A": -3.3, "neighbours_A": {"Si": [2.29, 2.31, 2.35, 2.38, 2.38, 2.4, 2.4], "Co": [2.61, 2.66, 2.7, 2.7, 2.71, 2.72]}, "next_atom_beyond_those_A": 3.57, "Voronoi_volume_A3": 10.5}, "nearest_atom_to_that_site_now_A": 2.21, "over_the_lowest_form_eV": {"r²SCAN": 0.33}}, {"form": "M", "emptiest_Co_site_before_it_was_emptied": {"height_A": -2.01, "neighbours_A": {"Si": [2.28, 2.29, 2.31, 2.32, 2.38, 2.43], "Co": [2.66, 2.67, 2.68, 2.71, 2.72]}, "next_atom_beyond_those_A": 3.37, "Voronoi_volume_A3": 11.8}, "nearest_atom_to_that_site_now_A": 2.04, "over_the_lowest_form_eV": {"r²SCAN": 0.33}}, {"form": "N", "emptiest_Co_site_before_it_was_emptied": {"height_A": -0.95, "neighbours_A": {"N": [2.12], "Si": [2.31, 2.32, 2.39, 2.47, 2.48], "Ti": [2.55, 2.77], "Co": [2.66, 2.83, 2.84]}, "next_atom_beyond_those_A": 3.14, "Voronoi_volume_A3": 11.6}, "nearest_atom_to_that_site_now_A": 2.21, "over_the_lowest_form_eV": {"r²SCAN": 0.62}}, {"form": "O", "emptiest_Co_site_before_it_was_emptied": {"height_A": -0.95, "neighbours_A": {"N": [2.12], "Si": [2.31, 2.32, 2.39, 2.47, 2.48], "Ti": [2.55, 2.77], "Co": [2.66, 2.83, 2.84]}, "next_atom_beyond_those_A": 3.14, "Voronoi_volume_A3": 11.6}, "nearest_atom_to_that_site_now_A": 2.2, "over_the_lowest_form_eV": {"r²SCAN": 0.62}}, {"form": "P", "emptiest_Co_site_before_it_was_emptied": {"height_A": -1.2, "neighbours_A": {"Si": [2.28, 2.3, 2.32, 2.34, 2.38], "Ti": [2.52], "Co": [2.64, 2.68, 2.71], "N": [2.78]}, "next_atom_beyond_those_A": 3.03, "Voronoi_volume_A3": 11.8}, "nearest_atom_to_that_site_now_A": 1.93, "host_atoms_well_off_their_sites": 2, "over_the_lowest_form_eV": {"r²SCAN": 1.43}}], "main_hops": [{"hop": 1, "between_forms": ["O", "I"], "atoms_that_move_A": [["Co", 2.85]], "Co_at_the_top": {"height_A": -2.19, "neighbours_A": {"Si": [2.15, 2.19, 2.22]}, "next_atom_beyond_those_A": 2.65, "Voronoi_volume_A3": 13.7, "Bader_charge_e": -0.52, "moment_muB": 0.66}, "top_over_its_two_ends_eV": {"r²SCAN": [1.44, 1.91]}, "top_over_the_lowest_form_eV": {"r²SCAN": 2.06}}, {"hop": 2, "between_forms": ["G", "P"], "atoms_that_move_A": [["Co", 2.14], ["Si", 1.24]], "Co_at_the_top": {"height_A": -0.99, "neighbours_A": {"Si": [2.21, 2.22, 2.4], "N": [2.29], "Ti": [2.5]}, "next_atom_beyond_those_A": 2.84, "Voronoi_volume_A3": 13.9, "Bader_charge_e": -0.18, "moment_muB": 1.11}, "top_over_its_two_ends_eV": {"r²SCAN": [1.95, 0.64]}, "top_over_the_lowest_form_eV": {"r²SCAN": 2.08}}, {"hop": 3, "between_forms": ["D", "L"], "atoms_that_move_A": [["Co", 2.63]], "Co_at_the_top": {"height_A": -1.99, "neighbours_A": {"Si": [2.13, 2.27, 2.29, 2.44, 2.59], "Co": [2.58]}, "next_atom_beyond_those_A": 2.86, "Voronoi_volume_A3": 13.9, "Bader_charge_e": -0.43, "moment_muB": -1.09}, "top_over_its_two_ends_eV": {"r²SCAN": [2.06, 1.78]}, "top_over_the_lowest_form_eV": {"r²SCAN": 2.11}}, {"hop": 4, "between_forms": ["E", "I"], "atoms_that_move_A": [["Co", 2.6]], "Co_at_the_top": {"height_A": -1.72, "neighbours_A": {"Si": [2.21, 2.24, 2.33]}, "next_atom_beyond_those_A": 2.6, "Voronoi_volume_A3": 14.8, "Bader_charge_e": -0.06, "moment_muB": 1.34}, "top_over_its_two_ends_eV": {"r²SCAN": [2.07, 1.98]}, "top_over_the_lowest_form_eV": {"r²SCAN": 2.13}}, {"hop": 5, "between_forms": ["K", "P"], "atoms_that_move_A": [["Co", 2.33], ["Si", 1.08]], "Co_at_the_top": {"height_A": -0.65, "neighbours_A": {"N": [1.91], "Si": [2.15]}, "next_atom_beyond_those_A": 2.43, "Voronoi_volume_A3": 14.6, "Bader_charge_e": -0.16, "moment_muB": 1.09}, "top_over_its_two_ends_eV": {"r²SCAN": [1.88, 0.76]}, "top_over_the_lowest_form_eV": {"r²SCAN": 2.19}}, {"hop": 6, "between_forms": ["J", "K"], "atoms_that_move_A": [["Co", 2.61]], "Co_at_the_top": {"height_A": -0.62, "neighbours_A": {"N": [1.93], "Si": [2.1]}, "next_atom_beyond_those_A": 2.32, "Voronoi_volume_A3": 13.8, "Bader_charge_e": -0.42, "moment_muB": -0.36}, "top_over_its_two_ends_eV": {"r²SCAN": [2.07, 1.93]}, "top_over_the_lowest_form_eV": {"r²SCAN": 2.24}}, {"hop": 7, "between_forms": ["D", "N"], "atoms_that_move_A": [["Co", 2.85]], "Co_at_the_top": {"height_A": -0.67, "neighbours_A": {"N": [1.97], "Si": [2.15, 2.34], "Ti": [2.42]}, "next_atom_beyond_those_A": 2.64, "Voronoi_volume_A3": 13.9, "Bader_charge_e": -0.17, "moment_muB": -0.93}, "top_over_its_two_ends_eV": {"r²SCAN": [2.23, 1.67]}, "top_over_the_lowest_form_eV": {"r²SCAN": 2.29}}, {"hop": 8, "between_forms": ["M", "H"], "atoms_that_move_A": [["Co", 2.44]], "Co_at_the_top": {"height_A": -1.53, "neighbours_A": {"Si": [2.1, 2.17, 2.19]}, "next_atom_beyond_those_A": 2.58, "Voronoi_volume_A3": 15.2, "Bader_charge_e": -0.71, "moment_muB": 1.11}, "top_over_its_two_ends_eV": {"r²SCAN": [2.1, 2.28]}, "top_over_the_lowest_form_eV": {"r²SCAN": 2.43}}], "lowest_route_along_[100]": {"hops_in_a_repeat": 7, "repeat_A": {"[100]": 8.76, "[010]": 0.0}, "highest_hop": 7, "migration_barrier_eV": {"r²SCAN": 2.29, "PBEsol": 1.89, "RPBE": 1.85}}, "lowest_route_along_[010]": {"hops_in_a_repeat": 7, "repeat_A": {"[100]": 0.0, "[010]": 8.76}, "highest_hop": 8, "migration_barrier_eV": {"r²SCAN": 2.43, "PBEsol": 2.18, "RPBE": 2.05}}}], "result": {"in the perfect crystal": {"migration_barrier_eV": {"r²SCAN": 3.4, "PBEsol": 3.3, "RPBE": 3.02}}, "along [100]": {"migration_barrier_eV": {"r²SCAN": 2.29, "PBEsol": 1.89, "RPBE": 1.85}}, "along [010]": {"migration_barrier_eV": {"r²SCAN": 2.43, "PBEsol": 2.18, "RPBE": 2.05}}, "segregation_energy_eV_negative_if_bound": {"r²SCAN": -0.15, "PBEsol": -0.08, "RPBE": -0.1}, "easiest_top_over_the_lowest_state_in_the_perfect_crystal_eV": {"r²SCAN": 2.14, "PBEsol": 1.81, "RPBE": 1.75}, "easiest_direction_less_the_perfect_crystal_eV": {"r²SCAN": -1.11, "PBEsol": -1.42, "RPBE": -1.17}, "agreement": "The methods agree on the sign. In r²SCAN, PBEsol and RPBE the migration barrier is lower along the interface. They span 0.31 eV, or 22% of the largest.", "with_the_segregation_energy_counted": {"about": "That difference plus the segregation energy is the change in the activation energy of the flux that this defect carries, while it's dilute and in equilibrium with the perfect crystal. A strongly bound one soon fills its sites, and then gains less. Another defect may carry more.", "easiest_direction_less_the_perfect_crystal_eV": {"r²SCAN": -1.26, "PBEsol": -1.5, "RPBE": -1.26}, "agreement": "The methods agree on the sign. In r²SCAN, PBEsol and RPBE that flux has a lower activation energy along the interface. They span 0.24 eV, or 16% of the largest."}, "log10_rates": {"about": "The common logarithm of (kT/h) exp(−E/kT), per second, with that migration barrier as E. The prefactor is assumed, and entropies and correlation are left out, so it may be off by a few powers of ten. It's for a defect that is already there.", "at_100_C": {"easiest direction": {"r²SCAN": -18.0, "PBEsol": -12.6, "RPBE": -12.1, "spread": 5.9}, "perfect crystal": {"r²SCAN": -33.0, "PBEsol": -31.7, "RPBE": -27.9, "spread": 5.1}}, "at_400_C": {"easiest direction": {"r²SCAN": -4.0, "PBEsol": -1.0, "RPBE": -0.7, "spread": 3.3}, "perfect crystal": {"r²SCAN": -12.3, "PBEsol": -11.6, "RPBE": -9.5, "spread": 2.8}}}}, "structures": {"of": "the Co vacancy, at the interface, relaxed in r²SCAN", "cell_A": [[8.7644, 0.0, 0.0], [0.0, 8.7644, 0.0], [0.3739, -0.2169, 22.9423]], "interface_at_z_A": 11.47, "symbols": "Si Si Si Si Si Si Si Si Ti N Ti N Ti N Ti N Ti N Ti N Ti N Ti N Ti N Co Co Co Co Co Co Co Co Si Si Si Si Si Si Si Si Si Si Si Si Si Si Si Si Si Si Si Si Si Si Si Si Si Si Si Si Si Si Si Si Si Si Si Si Si Si Si Si Ti N Ti N Ti N Ti N Ti N Ti N Ti N Ti N Ti N Ti N Ti N Ti N Ti N Ti N Ti N Ti N Ti N Ti N Ti N Ti N Ti N Ti N Ti N Ti N Ti N Ti N Ti N Co Co Co Co Co Co Co Co Co Co Co Co Co Co Co Co Co Co Co Co Co Co Co Co Co Co Co Co Co Co Co Co Co Co Co Co Co Co Co", "lowest_form_A": [[8.55, 8.21, 21.55], [8.51, 3.62, 21.56], [4.18, 8.14, 21.56], [4.16, 3.7, 21.56], [2.82, 1.48, 22.14], [2.77, 5.88, 22.1], [7.2, 1.49, 22.33], [7.16, 5.87, 22.26], [1.51, 1.5, 19.15], [8.78, 0.05, 19.06], [1.55, 7.34, 19.14], [8.83, 5.88, 19.2], [1.54, 4.4, 19.21], [8.79, 2.94, 19.04], [7.35, 1.5, 19.69], [5.92, 0.06, 19.01], [7.33, 7.34, 19.23], [5.85, 5.88, 19.28], [7.34, 4.4, 19.21], [5.94, 2.94, 19.01], [4.46, 1.49, 19.3], [2.97, 0.06, 19.06], [4.41, 7.34, 19.05], [2.96, 5.87, 19.04], [4.43, 4.42, 19.06], [2.96, 2.93, 19.07], [0.65, 1.55, 21.66], [0.42, 5.92, 21.17], [5.05, 1.56, 21.61], [5.1, 5.92, 21.3], [1.95, 8.06, 22.34], [1.91, 3.78, 22.34], [6.36, 8.09, 22.39], [6.33, 3.73, 22.41], [0.27, 0.84, 0.78], [0.23, 5.25, 0.72], [4.62, 0.84, 0.78], [4.61, 5.25, 0.71], [1.62, 7.4, 1.53], [1.6, 3.04, 1.54], [6.0, 7.42, 1.55], [5.98, 3.05, 1.58], [8.19, 8.25, 2.95], [8.18, 3.88, 2.96], [3.8, 8.24, 2.94], [3.79, 3.87, 2.95], [2.43, 1.67, 3.75], [2.43, 6.05, 3.75], [6.82, 1.66, 3.77], [6.81, 6.06, 3.76], [0.27, 0.88, 5.18], [0.25, 5.24, 5.13], [4.62, 0.84, 5.13], [4.62, 5.23, 5.14], [1.6, 7.43, 5.96], [1.55, 2.97, 5.98], [5.99, 7.42, 5.96], [6.0, 3.03, 5.95], [8.19, 8.22, 7.37], [8.21, 3.82, 7.26], [3.8, 8.25, 7.35], [3.8, 3.88, 7.3], [2.37, 1.68, 8.06], [2.43, 6.05, 8.14], [6.81, 1.64, 8.15], [6.84, 6.05, 8.19], [0.22, 0.82, 9.6], [0.24, 5.16, 9.54], [4.62, 0.81, 9.68], [4.62, 5.22, 9.69], [1.65, 7.36, 10.39], [1.51, 2.93, 10.15], [6.02, 7.37, 10.35], [5.86, 2.96, 10.12], [5.89, 5.92, 12.66], [4.42, 4.4, 12.76], [5.88, 2.95, 12.7], [4.42, 1.5, 12.74], [5.88, -0.02, 12.67], [4.38, 7.33, 12.77], [2.98, 5.86, 12.62], [1.47, 4.43, 12.77], [2.96, 2.94, 12.24], [1.48, 1.5, 12.78], [2.98, 0.05, 12.63], [1.5, 7.32, 12.68], [8.84, 5.89, 12.16], [7.36, 4.46, 12.55], [8.82, 2.97, 12.67], [7.35, 1.45, 12.52], [8.84, 0.02, 12.25], [7.45, 7.32, 12.82], [4.41, 4.4, 14.83], [2.96, 2.95, 14.83], [4.41, 1.51, 14.8], [2.96, 0.03, 14.79], [4.44, 7.34, 14.84], [2.96, 5.87, 14.8], [1.5, 4.41, 14.77], [8.8, 2.95, 14.78], [1.5, 1.5, 14.78], [8.82, 0.03, 14.82], [1.48, 7.34, 14.84], [8.82, 5.87, 14.9], [7.37, 4.44, 14.81], [5.9, 2.95, 14.78], [7.38, 1.46, 14.75], [5.9, 0.03, 14.79], [7.39, 7.33, 14.8], [5.9, 5.87, 14.82], [2.98, 2.95, 17.01], [1.5, 1.49, 17.0], [2.98, 0.04, 16.97], [1.5, 7.34, 17.02], [2.95, 5.86, 16.96], [1.5, 4.41, 17.04], [8.79, 2.94, 16.97], [7.36, 1.49, 16.89], [8.78, 0.04, 17.03], [7.36, 7.33, 17.04], [8.81, 5.87, 17.06], [7.35, 4.42, 17.01], [5.91, 2.92, 16.95], [4.44, 1.5, 16.98], [5.92, 0.06, 16.97], [4.43, 7.34, 16.98], [5.9, 5.88, 16.98], [4.43, 4.41, 16.98], [8.15, 7.35, 0.68], [8.14, 3.03, 0.78], [3.75, 7.35, 0.68], [3.73, 3.01, 0.74], [2.49, 0.79, 1.62], [2.48, 5.18, 1.6], [6.88, 0.79, 1.63], [6.86, 5.2, 1.62], [0.29, 1.72, 2.9], [0.29, 6.11, 2.89], [4.67, 1.72, 2.9], [4.67, 6.1, 2.89], [1.56, 8.29, 3.8], [1.55, 3.91, 3.82], [5.95, 8.29, 3.82], [5.94, 3.91, 3.82], [8.13, 7.38, 5.09], [8.14, 2.97, 5.09], [3.75, 7.38, 5.09], [3.74, 2.98, 5.09], [2.46, 0.8, 5.99], [2.48, 5.18, 5.99], [6.9, 0.78, 6.04], [6.87, 5.2, 6.0], [0.29, 6.09, 7.28], [4.69, 1.71, 7.26], [4.69, 6.1, 7.29], [1.52, 8.29, 8.16], [1.54, 3.89, 8.09], [5.96, 8.29, 8.22], [5.94, 3.95, 8.14], [8.18, 7.34, 9.57], [8.11, 2.95, 9.35], [3.77, 7.36, 9.44], [3.71, 2.96, 9.39], [2.42, 0.76, 10.26], [2.42, 5.14, 10.26], [6.86, 0.92, 10.52], [6.88, 5.04, 10.46]], "top_of_the_easiest_route_A": [[8.55, 8.21, 21.55], [8.51, 3.62, 21.56], [4.18, 8.14, 21.56], [4.16, 3.7, 21.56], [2.82, 1.48, 22.14], [2.77, 5.88, 22.1], [7.2, 1.49, 22.33], [7.16, 5.87, 22.26], [1.51, 1.5, 19.15], [8.78, 0.05, 19.06], [1.55, 7.34, 19.14], [8.83, 5.88, 19.2], [1.54, 4.4, 19.21], [8.79, 2.94, 19.04], [7.35, 1.5, 19.69], [5.92, 0.06, 19.01], [7.33, 7.34, 19.23], [5.85, 5.88, 19.28], [7.34, 4.4, 19.21], [5.94, 2.94, 19.01], [4.46, 1.49, 19.3], [2.97, 0.06, 19.06], [4.41, 7.34, 19.05], [2.96, 5.87, 19.04], [4.43, 4.42, 19.06], [2.96, 2.93, 19.07], [0.65, 1.55, 21.66], [0.42, 5.92, 21.17], [5.05, 1.56, 21.61], [5.1, 5.92, 21.3], [1.95, 8.06, 22.34], [1.91, 3.78, 22.34], [6.36, 8.09, 22.39], [6.33, 3.73, 22.41], [0.26, 0.79, 0.78], [0.22, 5.2, 0.74], [4.61, 0.79, 0.78], [4.59, 5.2, 0.72], [1.6, 7.32, 1.53], [1.58, 2.96, 1.55], [5.98, 7.34, 1.55], [5.96, 2.97, 1.58], [8.16, 8.12, 2.95], [8.15, 3.76, 2.98], [3.77, 8.11, 2.95], [3.76, 3.75, 2.96], [2.4, 1.52, 3.77], [2.4, 5.9, 3.76], [6.78, 1.52, 3.78], [6.77, 5.9, 3.77], [0.19, 0.64, 5.14], [0.2, 5.05, 5.14], [4.59, 0.66, 5.15], [4.58, 5.05, 5.16], [1.56, 7.2, 5.96], [1.56, 2.82, 5.95], [5.94, 7.2, 5.98], [5.95, 2.82, 5.98], [8.09, 7.95, 7.43], [8.13, 3.59, 7.33], [3.75, 8.0, 7.38], [3.76, 3.61, 7.35], [2.4, 1.38, 8.07], [2.31, 5.76, 8.17], [6.79, 1.34, 8.17], [6.84, 5.79, 8.21], [0.12, 0.48, 9.7], [0.08, 4.93, 9.52], [4.69, 0.44, 9.85], [4.34, 4.77, 9.69], [1.5, 7.16, 10.33], [1.48, 2.51, 10.19], [5.7, 6.68, 10.15], [5.9, 2.63, 10.22], [5.95, 6.04, 12.69], [4.47, 4.55, 12.78], [5.93, 3.12, 12.73], [4.43, 1.62, 12.76], [5.86, 0.21, 12.68], [4.43, 7.49, 12.77], [3.04, 6.02, 12.7], [1.54, 4.59, 12.59], [3.02, 3.06, 12.67], [1.54, 1.64, 12.78], [3.01, 0.17, 12.37], [1.54, 7.43, 12.74], [8.86, 6.0, 12.15], [7.37, 4.58, 12.51], [8.82, 3.1, 12.59], [7.39, 1.65, 12.73], [8.88, 0.18, 12.62], [7.42, 7.49, 12.63], [4.45, 4.51, 14.85], [2.98, 3.06, 14.78], [4.44, 1.59, 14.82], [2.97, 0.13, 14.84], [4.44, 7.44, 14.85], [2.98, 5.97, 14.79], [1.5, 4.53, 14.78], [8.84, 3.06, 14.77], [1.53, 1.58, 14.81], [8.83, 0.13, 14.77], [1.52, 7.42, 14.82], [8.83, 5.97, 14.86], [7.39, 4.53, 14.82], [5.92, 3.05, 14.82], [7.39, 1.59, 14.77], [5.92, 0.13, 14.79], [7.4, 7.43, 14.78], [5.92, 5.98, 14.82], [2.98, 2.99, 16.97], [1.51, 1.54, 17.0], [2.99, 0.08, 17.0], [1.51, 7.39, 17.02], [2.96, 5.92, 16.95], [1.51, 4.46, 17.01], [8.8, 3.0, 16.99], [7.37, 1.54, 16.93], [8.79, 0.09, 17.0], [7.36, 7.38, 17.01], [8.82, 5.92, 17.05], [7.36, 4.47, 17.01], [5.93, 2.97, 16.97], [4.44, 1.54, 17.0], [5.92, 0.11, 16.98], [4.45, 7.39, 16.98], [5.91, 5.93, 16.96], [4.45, 4.46, 16.99], [8.15, 7.31, 0.68], [8.13, 2.98, 0.79], [3.74, 7.3, 0.67], [3.72, 2.96, 0.74], [2.48, 0.7, 1.62], [2.47, 5.1, 1.6], [6.87, 0.71, 1.63], [6.85, 5.12, 1.62], [0.27, 1.6, 2.92], [0.26, 5.99, 2.91], [4.65, 1.6, 2.92], [4.64, 5.98, 2.9], [1.54, 8.13, 3.82], [1.53, 3.76, 3.83], [5.92, 8.13, 3.82], [5.91, 3.76, 3.84], [8.09, 7.19, 5.09], [8.1, 2.81, 5.1], [3.72, 7.18, 5.1], [3.72, 2.81, 5.1], [2.45, 0.57, 5.98], [2.42, 4.97, 6.02], [6.83, 0.56, 6.01], [6.82, 4.97, 6.02], [0.25, 1.45, 7.28], [0.2, 5.85, 7.32], [4.67, 1.44, 7.3], [4.63, 5.85, 7.33], [1.47, 8.0, 8.16], [1.51, 3.63, 8.19], [5.92, 7.98, 8.31], [5.89, 3.67, 8.2], [8.07, 2.66, 9.41], [3.59, 6.97, 9.47], [3.69, 2.61, 9.46], [2.46, 0.42, 10.18], [2.12, 4.72, 10.59], [7.14, -0.61, 10.8], [6.83, 4.74, 10.48]]}, "notes_on_the_results": {"doubts": ["For the Co vacancy, at the interface: at its highest point along [100] the two sides have sheared by 0.4 Å, which one defect couldn't do to a wide interface, so that barrier may depend on the cell's width.", "For the Co vacancy, at the interface: in r²SCAN, the cell without the defect is magnetic, which may be an artefact.", "For the Co vacancy, at the interface: the final single point at its lowest form is magnetic, which lowers it by 0.14 eV in r²SCAN, and it wasn't relaxed in that state.", "For the Co vacancy, at the interface: the final single point at its highest point along [100] is magnetic, which lowers it by 0.17 eV in r²SCAN, and it wasn't relaxed in that state.", "For the Co vacancy, at the interface: the final single point at its highest point along [010] is magnetic, which lowers it by 0.20 eV in r²SCAN, and it wasn't relaxed in that state.", "For the Co vacancy, in the perfect crystal: the final single point at its highest point in any direction may be in another electronic state than the one that was relaxed, or differ by its mesh. Its largest force is 0.56 eV/Å.", "r²SCAN gives CoSi moments here that are probably that functional's error, and which have moved its values at such interfaces by up to about 30%. So the other methods are the better guide."]}, "run_times": ["search for forms and paths on the learned potential PET-OMAT (167 atoms): 6,920 s on 16 vCPUs (AMD EPYC).", "r²SCAN relaxations of forms, paths and saddles in the DFT code, 58 runs (127 to 167 atoms): 27 to 11,014 s each on 8 vCPUs (AMD EPYC, AMD EPYC 9755, Intel Xeon).", "search for forms and paths on the learned potential PET-OMAT, 10 runs (127 to 167 atoms): 3 to 1,691 s each on 8 vCPUs (AMD EPYC, Intel Xeon).", "r²SCAN single point, with a search for lower electronic states, in the DFT code, 19 runs (167 atoms): 2,776 to 14,103 s each on 16 vCPUs (AMD EPYC, Intel Xeon, Intel Xeon 6975P-C).", "r²SCAN single point, with a search for lower electronic states, in the DFT code, 10 runs (127 to 167 atoms): 47 to 362 s each on one H100.", "PBEsol stresses of the perfect crystal, for its lattice, in the DFT code (8 atoms): 11 s on 16 vCPUs (AMD EPYC).", "PBEsol single point, with a search for lower electronic states, in the DFT code, 6 runs (127 to 167 atoms): 22 to 31 s each on one H100.", "RPBE stresses of the perfect crystal, for its lattice, in the DFT code (8 atoms): 11 s on 16 vCPUs (AMD EPYC).", "RPBE single point, with a search for lower electronic states, in the DFT code, 5 runs (127 to 167 atoms): 28 to 39 s each on one H100.", "r²SCAN single point, with a search for lower electronic states, in the DFT code, 4 runs (127 to 168 atoms): 32 to 214 s each on one H200.", "PBEsol single point, with a search for lower electronic states, in the DFT code, 2 runs (128 to 168 atoms): 23 to 26 s each on one H200.", "RPBE single point, with a search for lower electronic states, in the DFT code, 3 runs (127 to 168 atoms): 22 to 30 s each on one H200."]}